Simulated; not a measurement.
{"formula": "NaTi2V3O12", "space_group": "R-3c", "property": "effective masses", "method": {"name": "r²SCAN without spin–orbit coupling or phonons, as the bare bands' conductivity masses, averaged over each edge's carriers at 300 K", "program": "The DFT code and BoltzTraP2 26.3.1", "known_error": "In our tests against HSE06 with spin–orbit coupling, r²SCAN's mean masses were 8% off for the electrons of 12 semiconductors and 13% off for the holes of nine, which were mostly too light."}, "notes": ["A carrier's mass is the harmonic mean over directions.", "The distance to the next band is the least at one k-point, among the states within 0.1 eV of the edge.", "Coordinates of k are in the reciprocal axes of the conventional cell.", "The remaining notes are on the crystal's structure and ground state.", "In a chromate or an alkali metal's vanadate, the gap in r²SCAN can be too wide, as four were by 15 to 23% in our tests."], "structure": {"cell": {"a": 9.028, "c": 22.317}, "sites": [["Na", "6b", 0, 0, 0], ["Ti", "12c", 0, 0, 0.1399], ["V", "18e", 0.2855, 0, 0.25], ["O", "36f", 0.0129, 0.1836, 0.1879], ["O", "36f", 0.0254, 0.1816, 0.9147]], "relaxed_in": "r²SCAN", "starting_structure": "a guess, made by putting other elements into another crystal's structure, and relaxing or resizing it with learned potentials"}, "values": {"electron_mass_mₑ": 2.0, "electron_masses_by_direction_mₑ": {"in the ab plane": 2.0, "along c": 2.0}, "electron_density_of_states_mass_mₑ": 7.3, "effective_density_of_conduction_states_at_300_K_per_cm3": 4.9e+20, "conduction_bottom_at": "zone-boundary point k = (0.5, 0, 0.5)", "distance_to_the_next_conduction_band_eV": 0.0, "hole_mass_mₑ": 2.3, "hole_masses_by_direction_mₑ": {"in the ab plane": 1.8, "along c": 5.0}, "hole_density_of_states_mass_mₑ": 2.5, "effective_density_of_valence_states_at_300_K_per_cm3": 9.7e+19, "valence_top_at": "Γ", "distance_to_the_next_valence_band_eV": 0.08}, "ground_state": {"method": "r²SCAN", "program": "dft", "energy_above_hull_meV_per_atom": 0, "magnetic_order": "none"}, "run_times": {"this_property": ["r²SCAN single point with band energies, 6 runs (36 atoms, 16 k-points): from 7 s (bands at 19 k-points) to 82 s (bands at 255 k-points) on 16 vCPUs, summing to 5.5 min.", "r²SCAN single point with band energies (36 atoms, 16 k-points, bands at 1 k-point): 15 s on 4 vCPUs (Intel Xeon).", "BoltzTraP2, band interpolation and Boltzmann transport (36 atoms, 13 bands, 490 irreducible k-points): 15 s on 4 vCPUs (AMD EPYC).", "Together these used 89 vCPU-minutes."]}}